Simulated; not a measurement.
{"property": "segregation of a dopant, solute or vacancy to a planar fault", "host": "InP", "host_structure": "zinc-blende", "fault": "intrinsic stacking fault on (1 1 1)", "guest": "Cd on a site of In, at a charge of −1", "series": ["Guests on sites of In at the intrinsic stacking fault on (1 1 1) in zinc-blende InP"], "definition": "A segregation energy is that of the cell with the guest at a site, less that with it at the reference, 13.2 Å from the fault's middle. A negative one means that the fault binds the guest. The cell has a uniform background of opposite charge, and no free carriers. The record is for this charge alone, which needn't be the stable one. The fault is polar: in r²SCAN an electron's potential energy steps by +0.03 eV across it, as the height rises towards the cation face. So a negative guest lies 0.030 eV higher anywhere above the fault, until free carriers screen the step. Its energies are shifted to count from the crystal on the other side, with the repeated cell's own field taken out. Every method takes r²SCAN's step, so they agree more than they otherwise would.", "method": "r²SCAN, with plane waves and PAW, in a fixed periodic cell of 192 sites, in which the faults lie 27 Å apart and the guest 14.5 Å from its images. The learned potential PET-MAD, which knows no charge, relaxed 20 starts, with the guest or its neighbours pushed off each site. r²SCAN relaxed every atom, from each ideal site, shaken and without symmetry. The plane waves faded out smoothly about a cutoff of 390 eV, with Gaussian smearing of 0.01 eV, and energies are taken to zero width. The k-mesh was 2×2×1, shifted off Γ. The DFT code's search for lower electronic states ran on each final structure, and included magnetic ones. HSE06 and PBEsol repeated the main sites as single points on r²SCAN's structures, at 300 and 300 eV. The structures were scaled by 0.995 for PBEsol, which brings the pure host to that functional's own volume. There is no spin–orbit coupling, and no vibration or temperature. Neighbours are listed out to 3.12 Å, or to 1.22 times the nearest one's distance if that is more.", "known_errors": "No segregation energy has been checked against a measurement. Wider or longer cells moved ten guests' energies by 0.003 eV (3%) on average, and at most by 0.019. A search with about three times the starts, and harder shakes, changed one of 32 cases drawn at random by over 0.01 eV: an interstitial H, by 0.08. None of those guests had a lone pair.", "segregation_energy_on_the_site_nearest_the_fault's_middle_eV": {"r2SCAN": 0.021, "HSE06": 0.019, "PBEsol": 0.025}, "agreement": "The methods agree on the sign. They span 0.006, or 28% of their mean size.", "lowest_site_near_the_fault": {"height_ang": -2.99, "segregation_energy_eV": {"r2SCAN": 0.002, "HSE06": -0.001, "PBEsol": 0.006}}, "sites": [{"height_ang": 0.43, "segregation_energy_eV": {"r2SCAN": 0.021, "HSE06": 0.019, "PBEsol": 0.025}, "r2SCAN": {"without_the_guest": {"stacking": "hexagonal", "neighbours_ang": "3 P at 2.559, 1 P at 2.564", "bader_charge_e": 0.98}, "neighbours_ang": "4 P at 2.564", "move_off_the_site_ang": 0.01, "bader_charge_e": 0.65, "gap_on_a_mesh_that_misses_the_band_edges_eV": 1.72}}, {"height_ang": -2.99, "segregation_energy_eV": {"r2SCAN": 0.002, "HSE06": -0.001, "PBEsol": 0.006}, "r2SCAN": {"without_the_guest": {"stacking": "hexagonal", "neighbours_ang": "3 P at 2.559, 1 P at 2.564", "bader_charge_e": 0.98}, "neighbours_ang": "3 P at 2.560, 1 P at 2.567", "move_off_the_site_ang": 0.0, "bader_charge_e": 0.64, "gap_on_a_mesh_that_misses_the_band_edges_eV": 1.75}}, {"height_ang": 3.84, "segregation_energy_eV": {"r2SCAN": 0.035}, "r2SCAN": {"without_the_guest": {"stacking": "cubic", "neighbours_ang": "4 P at 2.557", "bader_charge_e": 0.98}, "neighbours_ang": "4 P at 2.560", "move_off_the_site_ang": 0.0, "bader_charge_e": 0.64, "gap_on_a_mesh_that_misses_the_band_edges_eV": 1.73}}, {"height_ang": 10.66, "segregation_energy_eV": {"r2SCAN": 0.03}, "r2SCAN": {"without_the_guest": {"stacking": "cubic", "neighbours_ang": "4 P at 2.558", "bader_charge_e": 0.98}, "neighbours_ang": "4 P at 2.559", "move_off_the_site_ang": 0.0, "bader_charge_e": 0.64, "gap_on_a_mesh_that_misses_the_band_edges_eV": 1.78}}, {"height_ang": -13.23, "role": "the reference", "stands_at_eV": 0.0, "r2SCAN": {"without_the_guest": {"stacking": "cubic", "neighbours_ang": "4 P at 2.558", "bader_charge_e": 0.98}, "neighbours_ang": "4 P at 2.559", "move_off_the_site_ang": 0.0, "bader_charge_e": 0.64, "gap_on_a_mesh_that_misses_the_band_edges_eV": 1.82}}], "clean_fault_r2SCAN": {"energy_mJ_per_m2": 19.4, "expansion_along_the_normal_ang": 0.018, "volume_for_each_site_ang3": 25.78}, "perfect_crystal_r2SCAN": {"space_group": "F-43m (216)", "unstrained_cell_to_which_the_indices_refer": {"a_ang": 5.907, "b_ang": 5.907, "c_ang": 5.907, "alpha": 90.0, "beta": 90.0, "gamma": 90.0}, "bulk_modulus_at_fixed_shape_and_sites_GPa": 68, "unstrained_gap_eV": 1.03}, "structures_r2SCAN": {"about": "The atoms are those nearest the guest, in Å from it, with z along the fault's normal.", "cell_ang": [[12.53, -7.234, 0.0], [0.0, 14.469, 0.0], [0.0, 0.0, 27.301]], "at_a_height_of_0.43_ang": ["Cd 0.000 0.000 0.000", "P -2.090 -1.207 -0.863", "P 0.000 2.413 -0.864", "P 2.090 -1.206 -0.864", "P 0.000 0.000 2.566", "In -2.063 -1.191 3.408", "In 0.001 2.383 3.409", "In 2.064 -1.191 3.409", "In 4.160 -0.024 -0.025", "In 2.101 -3.591 -0.025", "In -2.059 3.615 -0.025", "In 2.059 3.615 -0.025", "In -2.101 -3.591 -0.025", "In -4.160 -0.025 -0.025", "In -2.095 -1.209 -3.396", "In 0.000 2.419 -3.396", "In 2.095 -1.209 -3.396", "P 0.000 0.000 -4.267"], "at_the_reference": ["Cd 0.000 0.000 0.000", "P 2.088 1.206 -0.852", "P 0.000 -2.412 -0.852", "P -2.089 1.206 -0.852", "P 0.000 0.000 2.561", "In -2.062 -1.191 3.407", "In 2.062 -1.190 3.407", "In 0.000 2.381 3.407", "In 2.099 1.212 -3.378", "In 0.000 -2.424 -3.378", "In -2.100 1.212 -3.378", "In 2.100 3.592 -0.018", "In 4.160 0.023 -0.018", "In 2.060 -3.614 -0.018", "In -2.101 3.591 -0.018", "In -2.060 -3.614 -0.018", "In -4.161 0.023 -0.018"]}, "run_times": ["r²SCAN relaxation of the perfect crystal, in the DFT code (2 atoms): 7 s on 8 vCPUs (AMD EPYC).", "r²SCAN relaxation of a fault, with single points of it and of the perfect crystal, in the DFT code, 2 runs (16 to 28 atoms): 35 to 146 s each on 16 vCPUs (AMD EPYC).", "a search of a guest's sites and forms on the learned potential PET-MAD (192 atoms): 90 s on 16 vCPUs (AMD EPYC).", "r²SCAN runs of the wide cell without a guest, in the DFT code, 2 runs (192 atoms): 33 to 99 s each on 16 vCPUs (AMD EPYC).", "r²SCAN relaxation and single point of a guest at one site, in the DFT code, 5 runs (192 atoms): 298 to 437 s each on 16 vCPUs (AMD EPYC).", "HSE06 single points on r²SCAN's structures, in the DFT code (192 atoms): 53 s on one H100.", "PBEsol search for the perfect crystal's volume, in the DFT code (2 atoms): 4 s on 8 vCPUs (AMD EPYC).", "PBEsol single points on r²SCAN's structures, in the DFT code, 3 runs (192 atoms): 130 to 141 s each on 16 vCPUs (AMD EPYC)."]}